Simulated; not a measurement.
{"formula": "CaMg2At6", "space_group": "C2/m", "property": "orbital make-up of the electronic states", "method": {"name": "r²SCAN+rVV10, with Löwdin's projections of the states", "program": "our DFT code", "known_error": "In our tests on 61 crystals, our DFT code and VASP agreed within 0.05 eV on a centre and 1 point on a share nine times in ten, but another choice of orbitals often changes a share by 10 to 60% of itself, and typically moves a centre by 0.1 eV, or by 0.3 for an early metal's d and 0.7 for a metal's p."}, "notes": ["Our DFT code projects the states on free atoms' orbitals, made orthogonal by Löwdin's method, and our own script averages over energy, so counts and shares are approximate.", "A shell's centre is the mean energy of the middle 80% of its filled states, over all its element's atoms, and its marks are the means around their 10% and 90% points. Its count includes its share of the bonds, so a formally empty shell has one too.", "Energies are from the valence-band top, and states are counted down to −17 eV. A shell may have gaps between its marks, so its centre is a mean and needn't be a level. Weight in a distant band can pull a mark far out, and the centre too.", "The shares of the highest filled and the lowest empty state are means over any states that are degenerate with them. Those within 0.3 eV can differ, since a flatter band nearby can outweigh that state.", "The empty d shell of Ca is projected on for the shares, and not for the counts.", "The d shell of Ca is wide enough to take in part of the neighbours' states, so its weight in the filled states can be too high.", "These states are calculated without spin–orbit coupling, which would split At 6p.", "The remaining notes are on the crystal's structure and ground state.", "Nearly all the compounds of At from which the hull is built are copies of like elements' compounds, so a missing competing phase is likelier than usual.", "Spin–orbit coupling, left out unless a result names it, is strong in At. In our r²SCAN tests it raised four astatides' formation energies by 0.2 eV per At atom, lowered KAtF₄'s by as much, and narrowed the astatides' gaps by up to 0.9 eV.", "The gap in r²SCAN+rVV10 is typically 20 to 30% too narrow, by our tests.", "With spin–orbit coupling a gap in r²SCAN+rVV10 is usually too narrow, so it needn't be nearer the real one than the gap without."], "caution": "Some of these results are doubtful; see the notes after them.", "values": {"filled_shells": {"At 6p": {"electrons_per_atom": 5.6, "centre_eV": -1.49, "lower_mark_eV": -3.0, "upper_mark_eV": -0.5}}, "shares_within_0.3_eV_of_the_valence_band_top_percent": {"At 6p": 98, "Ca 3d": 1, "the rest": 1}, "shares_within_0.3_eV_of_the_conduction_band_bottom_percent": {"At 6p": 17, "Ca 3d": 6, "the rest": 78}, "shares_of_the_highest_filled_state_percent": {"At 6p": 99, "the rest": 1}, "shares_of_the_lowest_empty_state_percent": {"At 6p": 14, "Ca 3d": 5, "the rest": 82}}, "structure": {"cell": {"a": 16.213, "b": 4.356, "c": 10.425, "beta": 105.4}, "sites": [["Ca", "2a", 0, 0, 0], ["Mg", "4i", 0.332, 0, 0.6635], ["At", "4i", 0.0333, 0, 0.3166], ["At", "4i", 0.3031, 0, 0.364], ["At", "4i", 0.3523, 0, 0.9625]], "relaxed_in": "r²SCAN+rVV10", "starting_structure": "a guess, made by putting other elements into another crystal's structure, with its cell estimated from like compounds, by learned potentials and a fit to DFT's volumes"}, "ground_state": {"method": "r²SCAN+rVV10", "program": "our DFT code", "energy_above_hull_meV_per_atom": 10, "magnetic_order": "none"}, "notes_on_the_results": {"notes": ["The rest of the states lies in shells that aren't named, such as most elements' outer s, or in no orbital, as between the atoms. At the conduction-band bottom it is so large that the named shells are a poor description. Most metals' empty p shells aren't projected on, so their neighbours' counts and shares take in part of that weight."]}, "run_times": {"this_property": ["Our DFT code, r²SCAN+rVV10 single point with density of states, 2 runs (9 atoms, 108 k-points, 1,014-point k-mesh for the density of states): 1.7 to 1.8 min each on 16 vCPUs (Intel Xeon).", "Of these, the runs added for the analysis of the shells (methods run: r²SCAN+rVV10) used 28 vCPU-minutes.", "Of these, the runs added for the analysis of the band edges (methods run: r²SCAN+rVV10) used 28 vCPU-minutes.", "A calculation may also rest on runs that weren't added for it."]}}